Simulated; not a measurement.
{"formula": "HfVAl", "space_group": "Amm2", "property": "altermagnetism and spin splitting", "method": {"name": "r²SCAN", "program": "dft", "known_error": "Its classing of a given order agreed with a second analysis for all 137 antiferromagnets in our tests, so it is as sure as the calculated order and structure."}, "notes": ["The values leave out spin–orbit coupling.", "The remaining notes are on the crystal's structure and ground state.", "r²SCAN can give a metal moments that are too large, or that the real one lacks, and can choose the wrong order.", "r²SCAN's large moments on V made several metals' volumes over 5% too large in our tests."], "structure": {"cell": {"a": 8.597, "b": 5.282, "c": 9.067}, "sites": [["Hf", "4c", 0.1817, 0, 0], ["Hf", "4c", 0.3089, 0, 0.336], ["V", "2a", 0, 0, 0.4943], ["V", "2b", 0.5, 0, 0.8379], ["V", "4d", 0, 0.2276, 0.2545], ["Al", "4c", 0.2445, 0, 0.6712], ["Al", "4e", 0.5, 0.2442, 0.0829]], "relaxed_in": "r²SCAN", "starting_structure": "a guess, made by putting other elements into another crystal's structure, and relaxing or resizing it with learned potentials"}, "values": {"is_altermagnet": false, "largest_spin_moment_within_a_sphere_μB": 1.94}, "ground_state": {"method": "r²SCAN", "program": "dft", "energy_above_hull_meV_per_atom": 35, "magnetic_order": "antiferromagnetic"}, "notes_on_the_results": {"notes": ["In the calculated order, spins are parallel out to 2.48 Å, and opposed in all of the V1–V3 pairs at 2.76 Å and in none of the V3–V3 pairs at 2.88 Å. An element's sites are numbered as they come in the structure. The real crystal's pattern can be another.", "It isn't an altermagnet, since a translation takes one spin's atoms to the other's, which makes the two spins' bands the same at every k-point. None of the orders that were searched is one."]}}